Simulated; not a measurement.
{"formula": "BaSrTi2O6", "space_group": "Fm-3m", "property": "relaxed structure and ground state", "method": {"name": "rev-vdW-DF2", "program": "VASP 6.6.1", "in_general": "The crystal is relaxed with density functional theory in VASP, a plane-wave PAW code, using rev-vdW-DF2, a nonlocal van der Waals functional, with spin. DFT starts from a learned potential's guess (PET-MAD or PET-OMat) where that lies near the starting structure, and from the starting structure too where the guess goes far. A few collinear magnetic orders are tried wherever a moment survives, and the relaxation keeps the starting symmetry unless such an order lowers it. All this is at 0 K, for perfectly ordered crystals, without zero-point energy, spin–orbit coupling or a Hubbard U. VASP gives the energies, forces and stresses, and our own optimiser moves the atoms and the cell, with the stress corrected for the finite cutoff.", "caveats": ["The real crystal has Ba and Sr at random. This is an ordered cubic model of it, in which they alternate."]}, "values": {"volume_Å3_per_atom": 12.38, "density_g_per_cm3": 5.59, "formation_energy_eV_per_atom": -3.346, "band_gap_eV": 1.82, "least_direct_gap_eV": 1.82, "magnetic_order": "none"}, "structure": {"cell": {"a": 7.912}, "sites": [["Ba", "4a", 0, 0, 0], ["Sr", "4b", 0.5, 0.5, 0.5], ["Ti", "8c", 0.25, 0.25, 0.25], ["O", "24d", 0, 0.25, 0.25]], "relaxed_in": "rev-vdW-DF2", "starting_structure": "a guess, made by putting Sr on some of the Ba sites of a supercell of BaTiO3", "before_relaxation": {"space_group": "Fm-3m", "cell": {"a": 7.899}, "sites": [["Ba", "4a", 0, 0, 0], ["Sr", "4b", 0.5, 0.5, 0.5], ["Ti", "8c", 0.25, 0.25, 0.25], ["O", "24d", 0, 0.25, 0.25]]}}, "notes_on_the_results": {"notes": ["Relaxed BaSrTi₂O₆: space group Fm-3m, 10 atoms in the primitive cell, 12.38 Å³ per atom, 5.59 g/cm³", "Neighbours: Ba has 12 O at 2.80 Å [BaO₁₂ cuboctahedron]. Sr has 12 O at 2.80 Å [SrO₁₂ cuboctahedron]. Ti has 6 O at 1.98 Å [TiO₆ octahedron]. O has 2 Ti at 1.98 Å (180° apart), 2 Ba at 2.80 Å and 2 Sr at 2.80 Å. The shortest Ba–Ti distance is 3.43 Å, Sr–Ti 3.43 Å, Ba–Sr 3.96 Å and Ti–Ti 3.96 Å.", "Formation energy: −3.346 eV per atom, from bcc Ba (space group Im-3m), fcc Sr (space group Fm-3m), ω-Ti (space group P6/mmm; rev-vdW-DF2 puts this form 11 meV per atom lower than hcp Ti) and O₂ molecules.", "Magnetism: no moments survive from a start with parallel spins.", "Band gap (rev-vdW-DF2): 1.82 eV, direct, at Γ."]}, "run_times": {"this_calculation": ["The learned potential PET-MAD, first guess at the structure, which DFT may not use (10 atoms): 14 s on 4 vCPUs (AMD EPYC).", "VASP, rev-vdW-DF2 single point, 2 runs (10 atoms): 32 s (4×4×4 k-mesh, spin-polarised, light settings) and 50 s (6×6×6 k-mesh) on 16 vCPUs (AMD EPYC).", "The learned potential PET-OMat, finite-difference Hessian to precondition DFT's relaxation (10 atoms): 14 s on 4 vCPUs (AMD EPYC).", "VASP, rev-vdW-DF2 relaxation (10 atoms, 4×4×4 k-mesh, 3 steps): 82 s on 16 vCPUs (AMD EPYC).", "VASP, rev-vdW-DF2 single point with band energies (10 atoms, 4×4×4 k-mesh, bands at 34 k-points): 45 s on 16 vCPUs (AMD EPYC).", "Together these used 58 vCPU-minutes."]}}